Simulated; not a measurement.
{"material": "R-3m RbYS₂(0001) on Fddd RuAl₂(001)", "family": "junctions of semiconductors and insulators", "design": {"substrate": "RuAl2", "film": "RbYS2", "fit": 1}, "method": "One abrupt interface between two stoichiometric slabs in vacuum, at 0 K, with the film strained to the substrate. Indices are on the axes of each space group's standard setting. Each crystal was relaxed beforehand in r²SCAN+rVV10 in VASP. The learned potential PET-MAD ranked its faces and endings, and with D3 chose the arrangement, and but for magnetic metals and some other magnets set the film's thinning and inner displacements and each slab's far face, which DFT holds as they are. r²SCAN+rVV10 in our DFT code (PAW, 480 eV, dipole correction) relaxed up to 6 Å on each side of the interface, and the same atoms of each slab alone, for up to three pairs of endings. The values are those of the pair with the highest work of separation less the cost of its two cuts, which is the potential's less what the bare slabs gain in DFT. Band edges are those of the unstrained bulk crystals in HSE06, plus any spin–orbit shift from r²SCAN in VASP, lined up by the atoms' potentials in each slab's middle, and followed to the interface along any field there.", "check_against_measurements": {"summary": "The valence offsets were compared with published measurements on 103 pairs, whatever face was measured, and the conduction offsets on 40, many of them derived from measured gaps. They were 0.91 and 0.93 eV off (root mean square). Half of the valence offsets were within 0.38 eV, but 19 missed by over 1 eV, and the worst by 3.9 eV. Sorted afterwards, those with a face that is said to be made neutral by a partly filled plane, or with a warning of a field, did no better than predicting no change, and those with a gap of over 6 eV were about 1.2 eV off. The work and the dipole are unchecked. About a fifth of the library was added after this comparison: most of its magnets, ordered alloys and semimetals, every crystal of over 24 atoms, and those with Pr, Nd or a noble gas.", "properties": {"valence offset": {"bar": "missed, with a mean error in a change of 0.92 eV, against a bar of 0.35 and 1.76 for predicting no change", "least_change_taken_as_resolved": "0.95 eV"}, "conduction offset": {"bar": "missed, with a mean error in a change of 0.70 eV, against a bar of 0.35 and 1.42 for predicting no change", "least_change_taken_as_resolved": "0.95 eV"}}}, "known_limit": "Our DFT code often warns that a k-mesh, which is shifted off Γ, lacks the crystal's symmetry. For 107 bulk crystals with that warning, the HSE06 gaps were within 0.1 eV of VASP's. Its effect on the slabs is untested.", "warnings": ["Nothing tests how far the two crystals would react in time, or whether this interface could be grown. Other faces, endings or oxygen contents can give very different values."], "caution": "Some of these results are doubtful; see the notes after them.", "substrate": {"formula": "RuAl2", "space_group": "Fddd", "lattice_lengths_A": [4.699, 7.963, 8.772], "face": "(001)", "cells_in_the_ending": 1, "outer_planes_before_relaxing": "RuAl₂, RuAl₂ at 2.2 Å", "on_the_relaxed_bare_face": "each element's outermost atom lies at a depth of 0.0 Å for Al and 0.1 Å for Ru", "hse06_gap_eV": 0.59, "r2scan_rvv10_gap_without_spin_orbit_coupling_eV": 0.18, "spin_orbit_coupling_included": true, "bare_ionisation_energy_eV": 4.35, "bare_electron_affinity_eV": 3.76}, "film": {"formula": "RbYS2", "space_group": "R-3m", "lattice_lengths_A": [4.047, 4.047, 22.85], "face": "(0001)", "cells_in_the_ending": 2, "outer_planes_before_relaxing": "Rb, S₂ at 2.3 Å", "on_the_relaxed_bare_face": "each element's outermost atom lies at a depth of 0.0 Å for Rb, 2.0 Å for S and 3.5 Å for Y", "note": "The lattice lengths are the unstrained crystal's, and the bare levels the strained film's.", "hse06_gap_eV": 3.22, "r2scan_rvv10_gap_without_spin_orbit_coupling_eV": 2.65, "spin_orbit_coupling_included": true, "bare_ionisation_energy_eV": 2.17, "bare_electron_affinity_eV": -1.05}, "fit": "4 cells of RbYS₂(0001) on 3 of RuAl₂(001), with [11-20] along [010], in 56.1 Å² and 147 atoms; the film is strained by +0.5% and −1.6% in the plane and +0.3% along its normal", "values": {"valence_offset_eV": -0.59, "conduction_offset_eV": 2.04, "work_of_separation_J_per_m2": 0.34, "shortest_distance_across_A": 3.58, "interface_dipole_eV": -2.76, "alignment": "straddling (type I), with the lower conduction edge in RuAl₂ and the higher valence edge in RuAl₂"}, "standard_errors": {}, "definitions": {"valence_offset_eV": "The film's valence edge less the substrate's.", "conduction_offset_eV": "The film's conduction edge less the substrate's.", "work_of_separation_J_per_m2": "The energy to part the interface into two relaxed slabs, with the film still strained.", "shortest_distance_across_A": "The shortest distance between an atom of the substrate and one of the film.", "interface_dipole_eV": "How far joining raises the film's levels against the substrate's, from where a common vacuum level puts them."}, "search": ["the learned potential PET-MAD, with D3's dispersion, relaxed 32 placings, and has a work of separation of 0.41 J/m² for this one", "RuAl₂ ends, before relaxing and in one cell of its face, in RuAl₂, RuAl₂ at 2.2 Å", "RbYS₂(0001) is made neutral by a partly filled outer plane, and ends, before relaxing and in 2 cells of its face, in Rb, S₂ at 2.3 Å"], "other_endings": [], "bonding": "shortest distance across 3.58 Å (Rb–Ru, the film's atom first); contacts within 1.17 times their covalent radii and 0.7 Å of both atoms' shortest: Rb–Ru 3.6 per nm² at 3.58–4.27 Å, Rb–Al 3.6 per nm² at 3.77–3.78 Å", "structure": {"cell_A": [[6.857, 4.047, 0.0], [-7.011, 4.047, 0.0], [0.0, 0.0, 61.44]], "symbols": "Ru Al Al Ru Al Al Ru Al Al Ru Al Al Ru Al Al Ru Al Al Ru Al Al Ru Al Al Ru Al Al Ru Al Al Ru Al Al Ru Al Al Ru Al Al Ru Al Al Ru Al Al Ru Al Al Ru Al Al Ru Al Al Ru Al Al Ru Al Al Ru Al Al Ru Al Al Ru Al Al Ru Al Al Ru Al Al Ru Al Al Ru Al Al Ru Al Al Ru Al Al Ru Al Al Ru Al Al Ru Al Al Ru Al Al Rb S S Y Y S S Rb Rb S S Y Y S S Rb Rb S S Y Y S S Rb Rb S S Y Y S S Rb Rb S S Y Y S S Rb Rb S S Y Y S S Rb", "substrate_atoms": 99, "positions_from_the_learned_potential_A": [[-1.27, 6.07, 6.96], [1.1, 4.7, 6.76], [0.98, 7.43, 6.75], [-2.39, 4.04, 9.1], [-0.13, 5.37, 9.02], [-4.66, 2.72, 9.02], [-0.08, 4.04, 11.26], [-0.1, 6.76, 11.23], [2.18, 5.38, 11.23], [1.04, 6.07, 13.42], [-3.56, 3.36, 13.42], [-1.22, 4.74, 13.42], [-1.27, 6.07, 15.61], [1.09, 4.74, 15.61], [0.99, 7.4, 15.61], [-2.39, 4.05, 17.8], [-0.13, 5.38, 17.8], [-4.65, 2.72, 17.8], [-0.08, 4.05, 20.0], [-0.1, 6.76, 20.0], [2.18, 5.38, 20.0], [1.04, 6.07, 22.19], [-3.56, 3.36, 22.19], [-1.22, 4.74, 22.19], [-1.27, 6.07, 24.35], [1.09, 4.74, 24.38], [0.99, 7.4, 24.38], [-2.39, 4.05, 26.51], [-0.13, 5.4, 26.58], [-4.64, 2.72, 26.58], [-0.08, 4.06, 28.65], [-0.13, 6.8, 28.86], [2.2, 5.36, 28.8], [1.12, 2.02, 6.96], [-3.53, 4.7, 6.76], [3.36, 3.39, 6.75], [-0.16, 8.09, 9.1], [-4.75, 5.37, 9.02], [4.59, 2.72, 9.02], [-4.7, 4.04, 11.26], [2.29, 2.71, 11.23], [-2.45, 5.38, 11.23], [3.43, 2.02, 13.42], [5.69, 3.36, 13.42], [1.17, 0.69, 13.42], [1.12, 2.02, 15.61], [-3.53, 4.74, 15.61], [3.37, 3.36, 15.61], [0.0, 0.0, 17.8], [2.26, 1.33, 17.8], [4.6, 2.72, 17.8], [-4.7, 4.05, 20.0], [2.29, 2.72, 20.0], [-2.44, 5.38, 20.0], [3.43, 2.02, 22.19], [5.69, 3.36, 22.19], [1.17, 0.69, 22.19], [1.12, 2.02, 24.35], [-3.53, 4.74, 24.38], [3.38, 3.35, 24.38], [0.0, 0.0, 26.51], [2.25, 1.35, 26.59], [-2.41, 6.75, 26.59], [-4.7, 4.05, 28.66], [2.26, 2.74, 28.86], [-2.42, 5.36, 28.87], [3.35, 6.07, 6.96], [5.72, 4.7, 6.76], [-1.26, 3.39, 6.75], [2.23, 4.04, 9.1], [4.49, 5.37, 9.02], [-0.04, 2.72, 9.02], [4.54, 4.04, 11.26], [-2.33, 2.71, 11.23], [-0.06, 1.33, 11.23], [-1.19, 2.02, 13.42], [1.06, 3.36, 13.42], [3.41, 4.74, 13.42], [3.35, 6.07, 15.61], [-1.14, 0.69, 15.61], [-1.25, 3.36, 15.61], [2.23, 4.05, 17.8], [4.49, 5.38, 17.8], [-0.02, 2.72, 17.8], [4.55, 4.05, 20.0], [-2.33, 2.72, 20.0], [-0.05, 1.33, 20.0], [-1.19, 2.02, 22.19], [1.06, 3.36, 22.19], [3.41, 4.74, 22.19], [-3.51, 2.02, 24.35], [-1.14, 0.7, 24.38], [-1.25, 3.35, 24.38], [2.23, 4.05, 26.51], [4.49, 5.39, 26.58], [-0.02, 2.71, 26.58], [4.54, 4.05, 28.66], [-2.36, 2.75, 28.8], [-0.03, 1.31, 28.86], [3.49, 5.89, 54.69], [4.65, 3.91, 52.61], [-2.27, 3.9, 52.64], [-4.61, 3.93, 51.17], [-1.08, 1.87, 51.13], [3.45, 5.96, 49.66], [-3.47, 5.93, 49.66], [-2.29, 3.94, 47.34], [4.64, 3.94, 47.34], [-1.1, 1.91, 45.01], [-4.6, 3.94, 45.01], [-3.49, 5.96, 43.52], [3.45, 5.96, 43.52], [-2.29, 3.94, 42.04], [4.64, 3.94, 42.04], [-4.6, 3.94, 39.7], [-1.1, 1.92, 39.7], [3.44, 5.98, 37.47], [-3.51, 6.0, 37.46], [4.63, 3.95, 35.9], [-2.32, 3.98, 35.94], [-4.63, 3.97, 34.5], [-1.13, 1.97, 34.48], [3.41, 6.0, 32.33], [0.06, 3.87, 54.69], [1.23, 1.89, 52.61], [1.16, 5.92, 52.64], [-1.18, 5.95, 51.17], [2.35, 3.9, 51.13], [0.02, 3.94, 49.66], [-0.04, 7.96, 49.66], [1.14, 5.96, 47.34], [1.21, 1.92, 47.34], [2.33, 3.94, 45.01], [-1.17, 5.96, 45.01], [-0.06, 7.99, 43.52], [0.02, 3.94, 43.52], [1.13, 5.96, 42.04], [1.21, 1.92, 42.04], [-1.17, 5.96, 39.7], [2.33, 3.94, 39.7], [0.01, 3.95, 37.47], [-0.08, 8.03, 37.46], [1.2, 1.93, 35.9], [1.11, 6.01, 35.95], [-1.2, 6.0, 34.5], [2.29, 3.99, 34.49], [-0.02, 4.04, 32.27]], "relaxed_positions_A": [[-1.27, 6.07, 6.96], [1.1, 4.7, 6.76], [0.98, 7.43, 6.75], [-2.39, 4.04, 9.1], [-0.13, 5.37, 9.02], [-4.66, 2.72, 9.02], [-0.08, 4.04, 11.26], [-0.1, 6.76, 11.23], [2.18, 5.38, 11.23], [1.04, 6.07, 13.42], [-3.56, 3.36, 13.42], [-1.22, 4.74, 13.42], [-1.27, 6.07, 15.61], [1.09, 4.74, 15.61], [0.99, 7.4, 15.61], [-2.39, 4.05, 17.8], [-0.13, 5.38, 17.8], [-4.65, 2.72, 17.8], [-0.08, 4.05, 20.0], [-0.1, 6.76, 20.0], [2.18, 5.38, 20.0], [1.04, 6.07, 22.19], [-3.56, 3.36, 22.19], [-1.22, 4.74, 22.19], [-1.27, 6.07, 24.38], [1.1, 4.74, 24.38], [0.98, 7.4, 24.38], [-2.39, 4.05, 26.56], [-0.13, 5.39, 26.59], [-4.64, 2.71, 26.59], [-0.08, 4.05, 28.7], [-0.13, 6.77, 28.83], [2.2, 5.37, 28.8], [1.12, 2.02, 6.96], [-3.53, 4.7, 6.76], [3.36, 3.39, 6.75], [-0.16, 8.09, 9.1], [-4.75, 5.37, 9.02], [4.59, 2.72, 9.02], [-4.7, 4.04, 11.26], [2.29, 2.71, 11.23], [-2.45, 5.38, 11.23], [3.43, 2.02, 13.42], [5.69, 3.36, 13.42], [1.17, 0.69, 13.42], [1.12, 2.02, 15.61], [-3.53, 4.74, 15.61], [3.37, 3.36, 15.61], [0.0, 0.0, 17.8], [2.26, 1.33, 17.8], [4.6, 2.72, 17.8], [-4.7, 4.05, 20.0], [2.29, 2.72, 20.0], [-2.44, 5.38, 20.0], [3.43, 2.02, 22.19], [5.69, 3.36, 22.19], [1.17, 0.69, 22.19], [1.12, 2.02, 24.38], [-3.53, 4.74, 24.39], [3.38, 3.36, 24.39], [0.0, 0.0, 26.57], [2.25, 1.35, 26.6], [-2.41, 6.75, 26.6], [-4.7, 4.05, 28.71], [2.27, 2.73, 28.85], [-2.42, 5.37, 28.85], [3.35, 6.07, 6.96], [5.72, 4.7, 6.76], [-1.26, 3.39, 6.75], [2.23, 4.04, 9.1], [4.49, 5.37, 9.02], [-0.04, 2.72, 9.02], [4.54, 4.04, 11.26], [-2.33, 2.71, 11.23], [-0.06, 1.33, 11.23], [-1.19, 2.02, 13.42], [1.06, 3.36, 13.42], [3.41, 4.74, 13.42], [3.35, 6.07, 15.61], [-1.14, 0.69, 15.61], [-1.25, 3.36, 15.61], [2.23, 4.05, 17.8], [4.49, 5.38, 17.8], [-0.02, 2.72, 17.8], [4.55, 4.05, 20.0], [-2.33, 2.72, 20.0], [-0.05, 1.33, 20.0], [-1.19, 2.02, 22.19], [1.06, 3.36, 22.19], [3.41, 4.74, 22.19], [-3.51, 2.02, 24.38], [-1.14, 0.69, 24.38], [-1.25, 3.36, 24.38], [2.23, 4.05, 26.56], [4.49, 5.38, 26.59], [-0.02, 2.71, 26.59], [4.54, 4.05, 28.71], [-2.35, 2.73, 28.8], [-0.03, 1.32, 28.83], [3.48, 5.9, 54.73], [4.65, 3.92, 52.66], [-2.28, 3.9, 52.68], [-4.61, 3.93, 51.22], [-1.09, 1.88, 51.17], [3.44, 5.96, 49.7], [-3.48, 5.94, 49.7], [-2.3, 3.94, 47.39], [4.64, 3.94, 47.39], [-1.1, 1.92, 45.05], [-4.61, 3.94, 45.05], [-3.49, 5.97, 43.57], [3.44, 5.97, 43.57], [-2.3, 3.94, 42.08], [4.63, 3.94, 42.08], [-4.61, 3.94, 39.75], [-1.1, 1.92, 39.75], [3.44, 5.97, 37.43], [-3.51, 6.0, 37.42], [4.63, 3.95, 35.89], [-2.32, 3.98, 35.94], [-4.62, 3.97, 34.47], [-1.13, 1.97, 34.45], [3.41, 6.02, 32.33], [0.05, 3.87, 54.73], [1.22, 1.89, 52.66], [1.15, 5.93, 52.68], [-1.18, 5.96, 51.22], [2.34, 3.9, 51.17], [0.01, 3.94, 49.7], [-0.05, 7.96, 49.7], [1.13, 5.97, 47.39], [1.21, 1.92, 47.39], [2.33, 3.94, 45.05], [-1.18, 5.96, 45.05], [-0.06, 7.99, 43.57], [0.01, 3.94, 43.57], [1.13, 5.97, 42.08], [1.2, 1.92, 42.08], [-1.18, 5.97, 39.75], [2.32, 3.94, 39.75], [0.01, 3.95, 37.43], [-0.08, 8.02, 37.42], [1.2, 1.93, 35.89], [1.11, 6.0, 35.94], [-1.19, 5.99, 34.47], [2.3, 3.99, 34.46], [-0.02, 4.02, 32.28]], "largest_force_eV_per_A": 0.014}, "notes_on_the_results": {"warnings": ["Alone, the slab of RuAl₂ carries a field, by which its bare levels were moved 0.12 eV.", "Alone, the slab of RuAl₂ has states deep in its gap, as a face that isn't fully reconstructed does. Its bare levels, the dipole and the work may therefore be far from a real surface's, and so may the line-up where the crystals hardly bond.", "Alone, the slab of RbYS₂ has states deep in its gap, as a face that isn't fully reconstructed does. Its bare levels, the dipole and the work may therefore be far from a real surface's, and so may the line-up where the crystals hardly bond.", "The joined cell has next to no gap in r²SCAN, so the offsets depend on how the states there are filled."]}, "run_times": ["structure search with the learned potential PET-MAD and D3 (147 atoms): 130 s on 16 vCPUs (AMD EPYC).", "r²SCAN+rVV10 potentials and edges of a bulk crystal in our DFT code, 2 runs (4 to 6 atoms): 6 s each on 16 vCPUs (AMD EPYC, Intel Xeon).", "HSE06 band edges of a bulk crystal in our DFT code, 2 runs (4 to 6 atoms): 7 to 12 s each on 16 vCPUs (AMD EPYC, Intel Xeon).", "r²SCAN+rVV10 relaxation of a slab in our DFT code, 3 runs (48 to 147 atoms): 32 to 340 s each on 16 vCPUs (Intel Xeon).", "r²SCAN+rVV10 single point of a slab in our DFT code, 3 runs (48 to 147 atoms): 51 to 333 s each on 16 vCPUs (Intel Xeon)."]}